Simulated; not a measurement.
{"formula": "Rb3LiSi4", "space_group": "Pnma", "property": "orbital make-up of the electronic states", "method": {"name": "r²SCAN, with Löwdin's projections of the states", "program": "our DFT code", "known_error": "In our tests on 61 crystals, our DFT code and VASP agreed within 0.05 eV on a centre and 1 point on a share nine times in ten, but another choice of orbitals often changes a share by 10 to 60% of itself, and typically moves a centre by 0.1 eV, or by 0.3 for an early metal's d and 0.7 for a metal's p."}, "notes": ["Our DFT code projects the states on free atoms' orbitals, made orthogonal by Löwdin's method, and our own script averages over energy, so counts and shares are approximate.", "A shell's centre is the mean energy of the middle 80% of its filled states, over all its element's atoms, and its marks are the means around their 10% and 90% points. Its count includes its share of the bonds, so a formally empty shell has one too.", "Energies are from the valence-band top, and states are counted down to −17 eV. A shell may have gaps between its marks, so its centre is a mean and needn't be a level. Weight in a distant band can pull a mark far out, and the centre too.", "The shares of the highest filled and the lowest empty state are means over any states that are degenerate with them. Those within 0.3 eV can differ, since a flatter band nearby can outweigh that state.", "These states are calculated without spin–orbit coupling, which would split Rb 4p.", "The remaining notes are on the crystal's structure and ground state.", "The gap in r²SCAN is typically 20 to 30% too narrow, by our tests."], "caution": "Some of these results are doubtful; see the notes after them.", "values": {"filled_shells": {"Rb 4p": {"electrons_per_atom": 6.0, "centre_eV": -12.02, "lower_mark_eV": -12.2, "upper_mark_eV": -11.8}, "Si 3p": {"electrons_per_atom": 3.1, "centre_eV": -1.8, "lower_mark_eV": -6.9, "upper_mark_eV": -0.3}}, "shares_within_0.3_eV_of_the_valence_band_top_percent": {"Si 3p": 94, "the rest": 6}, "shares_within_0.3_eV_of_the_conduction_band_bottom_percent": {"Si 3p": 42, "the rest": 58}, "shares_of_the_highest_filled_state_percent": {"Si 3p": 96, "the rest": 4}, "shares_of_the_lowest_empty_state_percent": {"Si 3p": 11, "the rest": 89}}, "structure": {"cell": {"a": 7.875, "b": 9.907, "c": 12.775}, "sites": [["Rb", "4c", 0.1486, 0.25, 0.4006], ["Rb", "8d", 0.1508, 0.0543, 0.6941], ["Li", "4a", 0, 0, 0], ["Si", "4c", 0.0108, 0.25, 0.9205], ["Si", "4c", 0.1339, 0.25, 0.0954], ["Si", "8d", 0.2259, 0.6308, 0.4533]], "relaxed_in": "r²SCAN", "starting_structure": "a guess, made by putting other elements into another crystal's structure, and relaxing or resizing it with learned potentials"}, "ground_state": {"method": "r²SCAN", "program": "our DFT code", "energy_above_hull_meV_per_atom": 0, "magnetic_order": "none"}, "notes_on_the_results": {"notes": ["The highest energy at which Rb 4p holds most of the states is −11.79 eV, and the next band begins 0.80 eV above that.", "The rest of the states lies in shells that aren't named, such as most elements' outer s, or in no orbital, as between the atoms. At the conduction-band bottom it is so large that the named shells are a poor description. Most metals' empty p shells aren't projected on, so their neighbours' counts and shares take in part of that weight."]}, "run_times": {"this_property": ["Our DFT code, r²SCAN single point with density of states (32 atoms, 36 k-points, 210-point k-mesh for the density of states): 2.1 min on 16 vCPUs (Intel Xeon)."]}}